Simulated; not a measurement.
{"film": "amorphous In–Sn–Zn oxide (In:Sn:Zn = 1:1:1)", "defect": "an oxygen vacancy", "series": "Oxygen vacancies in amorphous In–Sn–Zn oxide (In:Sn:Zn = 1:1:1), from site to site", "method": "Plane-wave PAW DFT in our DFT code, at the one k-point (¼, ¼, ¼) and at the film's own fixed lattice. r²SCAN found the structures, with the middle of a smooth cutoff at 330 eV in the searches and then at 540 eV. HSE06, DD-PBE0 and HISS are single points at those structures, at 510 eV. DD-PBE0 has 1/ε∞ = 0.256 of exact exchange, by the film's calculated ε∞, and HISS is a double range-separated hybrid. An even number of electrons was relaxed without spin, and then tested for a lower magnetic state in r²SCAN, but in the hybrids only at saddles with a narrow gap. \"HSE06, relaxed\" is no single point, but has each structure converged again in HSE06. At each charge DFT relaxed starting structures about the site, and for a full shell that stayed there a learned potential proposed more. The lowest form at the site was taken, which needn't be the lowest in the cell. Where hops were searched, it then settled, step by step, into any lower minimum that it reaches with its electrons kept, either over less than 0.2 eV or, if that minimum is no hop away, by a way no higher than its lowest hop. Values are for the settled form unless they say otherwise. A vacancy lies at that O site of the perfect film which is left over when all O are matched to those by the least movement, so it can move while trapped electrons stay on some of the same metals. An ionised one often settles at another site, and its main level then includes that move. Annealing, which wasn't done, would let an ionised one find lower sites and the glass close up further about it, and so raise its levels. Where no other start held two electrons, some moved metals or an O by 1 to 3 Å to make room for them, and how fast such a form arises is unknown. A hop moves an O or H by over 1.5 Å to another site, or changes what an H is bonded to. It keeps any trapped electrons at every minimum and saddle on its way, and in r²SCAN has a barrier back of at least 0.15 eV. Its barrier is r²SCAN's highest saddle over the start, with no zero-point energy or correction for images. Where it has several, those within 0.1 eV of that one were tested too, and some lower ones, as where its prefactor is large. Its rate adds the waiting time over any of them that lengthens the wait by a quarter or more in some method. An untested one may still be the slowest. A rate is along that one way, and counts no time in any minimum but the start. A hop's end may fall further. A single hop may be undone, so these aren't the activation energies of diffusion. Climbing-image nudged elastic bands (NEBs) ran towards the likeliest neighbouring minima. A saddle was sought at each hump, and any that converged was relaxed down both sides, until saddles, or NEBs with no hump, joined the two ends, or a few rounds had run. The lowest hops found are given, with each sort of end in turn. Rates are from harmonic transition-state theory with quantum modes and no thermal expansion, times Skodje and Truhlar's tunnelling factor for a parabolic barrier. A prefactor is one saddle's rate divided by exp(−barrier/kT), so it includes the zero-point energy, which the barrier leaves out. Every method's rate has r²SCAN's prefactor, in which any other mode within 15 cm⁻¹ of zero counts as 15. The modes are the whole cell's, at the lower cutoff. Structures and charges are r²SCAN's. A metal counts as bonded to O and to H within 2.65 and 2.45 Å for In, 2.6 and 2.35 Å for Sn and 2.5 and 2.25 Å for Zn. A bond to O is broken or made if it passes that by 0.15 Å on both sides. Coordinates are in Å from the O, the vacant site, the H or the middle of two H.", "film's_making": "The film is modelled by 6 cubic and periodic cells of 150 atoms, with no surface and no hydrogen of their own. They're fully oxidised (In at +3, Sn at +4, Zn at +2), so no cation dopes them, and they have no carriers. A learned potential cooled each from a melt, at 30 K/ps from 1,900 to 700 K, at no pressure. Its cations began mixed at random, and cells so small can't show whether they would separate. 1 more of this film's cells was dropped for beginning to crystallise. r²SCAN relaxed the cells to zero pressure, though a cube keeps a shear stress, mostly of 1 to 2 GPa, and aged them: it put a vacancy (neutral, and +2) or a proton at each O, or a hydride beside each metal atom, relaxed, undid that and relaxed again, and kept forms that were over 0.04 eV lower with no O–O or metal–metal bond. A wider search can still find lower ones. A sputtered or ALD film isn't made so, and its structure may differ.", "known_errors": "A random sample of defects was repeated, across some tens of amorphous oxides of In or Sn with various other cations. At the same structures, 55 r²SCAN barriers differed in VASP by 0.04 eV (root mean square; 5% of their mean). Against the RPA at the same structures, 227 barriers differed by 14% of their mean in r²SCAN, 8% in HSE06, 7% in DD-PBE0 and 18% in HISS (root mean squares). On average r²SCAN's were 7% lower, and HISS's 7% higher. The following tests are of the same methods in amorphous In–Ga–Zn oxides, and not in this film. At 34 sites r²SCAN's search was repeated with twice the effort and another seed. Of their 50 lowest barriers, 37 stayed within 0.05 eV. The rest moved by a median of 24%, and three several-fold, mostly as the defect began in another form. At the full cutoff and with opposite finite differences, 12 hops' r²SCAN prefactors moved by 0.08 of a decade (root mean square; 20%), but the harmonic approximation itself wasn't tested. Converged again in cells eight times as large, in r²SCAN at the lower cutoff, 61 barriers moved by 0.10 eV (root mean square; 12% of their mean), and most where the defect rearranges the film widely. Nine more had saddles whose filled level lay over r²SCAN's conduction edge or within 0.3 eV of it, and at least four of those ionised. Even with their electrons kept at the defect, the nine fell by 25% on average (17% in HSE06 at those structures), and two by over 75%. ", "lab_check": "Nothing that this method gives for defects in this film has been checked against measurements. Against six measured amorphous oxides with Sn or Mg, HSE06's gaps were on average 31% too narrow, and HISS's and DD-PBE0's 12 and 15% off (root mean squares). What follows is of the same method in oxides of In, Ga and Zn alone. We found no measured barrier or rate that is known to be this defect's, so these values are unchecked. Models of films' anneals and transistors' drift that were built on like calculations have missed their tests against measurements.", "cell": {"atoms": "In20 Sn20 Zn20 O90", "side_Å": 12.36, "film's_density_g/cm³": 6.49}, "site": "cell 3, site 62 (SnZn2), an O that was chosen at random, apart from its cell's others, but its defect then led to a lower form of the cell, in which it needn't be a typical one", "charges": [{"charge": "+2", "start": {"vacant_O_site_in_the_perfect_film,_which_isn't_the_chosen_one": {"its_metals_(and_how_many_O_each_has)": "Zn at 1.94 Å (4 O), In at 2.02 Å (5 O), In at 2.12 Å (6 O)", "Bader_charge_e": -1.23, "electron's_potential_energy_over_the_mean_at_O_eV": 0.55}}, "search": "25 relaxations at neighbouring places, 32 NEBs and 43 saddles", "hops": [{"hop": "the vacancy moves", "saddles_on_the_way": 2, "at_the_highest": "a rearrangement on the way", "film's_change": {"furthest_move": "Zn by 1.93 Å", "move_over_0.5_Å": "4 Zn and 6 O", "bonds_broken": "1 Sn–O and 8 Zn–O", "bonds_made": "2 In–O and 4 Zn–O"}, "saddle": {"its_unstable_mode_moves_most": "O", "moving_O's_metals": "Zn at 1.93 Å (4 O), Zn at 1.99 Å (4 O), In at 2.16 Å (6 O)", "atoms_within_3.5_Å_of_the_moving_O_xyz": "O 0.00 0.00 0.00; Zn 1.50 -1.16 -0.35; Zn -1.79 -0.29 0.82; In -0.18 2.16 -0.02; O -1.22 1.62 1.82; O -2.67 0.44 -0.69; O 2.22 1.73 -0.04; In -1.35 0.46 -2.48; Sn 0.13 0.41 2.85; O 0.29 1.92 -2.17; O -1.19 -1.20 2.40; O 2.38 -0.52 -1.92; O 1.12 -3.00 0.39", "imaginary_wavenumber_cm⁻¹": 160}, "end": {"metals_about_the_emptied_site": "InSnZn2"}, "end_over_the_start_eV": {"r²SCAN": 0.08, "HSE06": 0.04, "DD-PBE0": 0.04, "HISS": 0.03, "HSE06, relaxed": 0.03}, "barrier_eV": {"r²SCAN": 0.65, "HSE06": 0.67, "DD-PBE0": 0.67, "HISS": 0.77, "HSE06, relaxed": 0.61}, "barrier's_range_across_methods": {"eV": 0.15, "percent_of_their_mean": 23}, "zero-point_change_eV": -0.01, "rates": {"100 °C": {"prefactor_THz": 18.0, "log10_of_the_rate_per_second": {"r²SCAN": 4.5, "HSE06": 4.3, "DD-PBE0": 4.1, "HISS": 2.9, "HSE06, relaxed": 5.0}, "range_in_decades": 2.1}, "250 °C": {"prefactor_THz": 19.0, "log10_of_the_rate_per_second": {"r²SCAN": 7.0, "HSE06": 6.9, "DD-PBE0": 6.8, "HISS": 5.9, "HSE06, relaxed": 7.4}, "range_in_decades": 1.5}, "400 °C": {"prefactor_THz": 19.0, "log10_of_the_rate_per_second": {"r²SCAN": 8.4, "HSE06": 8.3, "DD-PBE0": 8.2, "HISS": 7.5, "HSE06, relaxed": 8.7}, "range_in_decades": 1.2}}}, {"hop": "the vacancy moves", "saddles_on_the_way": 2, "film's_change": {"furthest_move": "O by 1.65 Å", "move_over_0.5_Å": "2 O and 4 Zn", "bonds_broken": "2 In–O and 5 Zn–O", "bonds_made": "2 In–O and 4 Zn–O"}, "saddle": {"its_unstable_mode_moves_most": "O", "moving_O's_metals": "In at 2.01 Å (5 O), In at 2.07 Å (6 O)", "atoms_within_3.5_Å_of_the_moving_O_xyz": "O 0.00 0.00 0.00; In 0.13 0.14 -2.01; In 1.02 1.71 0.57; O 1.75 1.76 -1.54; O 0.54 1.21 2.63; O -1.40 -1.37 -2.39; Zn 2.53 -1.76 0.24; In -3.02 -0.76 -0.91; Zn -2.06 2.35 0.88; O -0.54 3.27 0.27; O -0.68 1.98 -2.62; O -3.00 1.41 -0.56; O 2.66 -0.93 1.95", "imaginary_wavenumber_cm⁻¹": 100}, "end": {"metals_about_the_emptied_site": "InZn2"}, "end_over_the_start_eV": {"r²SCAN": 0.24, "HSE06": 0.21, "DD-PBE0": 0.21, "HISS": 0.18, "HSE06, relaxed": 0.2}, "barrier_eV": {"r²SCAN": 0.66, "HSE06": 0.64, "DD-PBE0": 0.65, "HISS": 0.66, "HSE06, relaxed": 0.64}, "barrier's_range_across_methods": {"eV": 0.03, "percent_of_their_mean": 4}, "zero-point_change_eV": 0.01, "rates": {"100 °C": {"prefactor_THz": 8.4, "log10_of_the_rate_per_second": {"r²SCAN": 4.0, "HSE06": 4.2, "DD-PBE0": 4.2, "HISS": 4.0, "HSE06, relaxed": 4.3}, "range_in_decades": 0.4}, "250 °C": {"prefactor_THz": 9.4, "log10_of_the_rate_per_second": {"r²SCAN": 6.6, "HSE06": 6.8, "DD-PBE0": 6.7, "HISS": 6.6, "HSE06, relaxed": 6.8}, "range_in_decades": 0.3}, "400 °C": {"prefactor_THz": 9.8, "log10_of_the_rate_per_second": {"r²SCAN": 8.0, "HSE06": 8.2, "DD-PBE0": 8.1, "HISS": 8.0, "HSE06, relaxed": 8.2}, "range_in_decades": 0.2}}}, {"hop": "the vacancy moves", "saddles_on_the_way": 3, "at_the_highest": "a rearrangement on the way", "film's_change": {"furthest_move": "O by 2.34 Å", "move_over_0.5_Å": "3 O and 3 Zn", "bonds_broken": "3 Sn–O and 5 Zn–O", "bonds_made": "1 In–O and 4 Zn–O"}, "saddle": {"its_unstable_mode_moves_most": "O", "moving_O's_metals": "Sn at 2.07 Å (6 O), In at 2.08 Å (6 O)", "atoms_within_3.5_Å_of_the_moving_O_xyz": "O 0.00 0.00 0.00; Sn 0.94 -1.75 -0.59; In -0.62 1.75 -0.93; Zn -0.39 -1.04 2.34; O 1.22 -1.81 1.42; Sn -2.40 -1.12 -0.27; Zn 1.88 1.48 1.25; O -1.01 -2.53 -0.51; O -2.59 0.92 -0.50; O -2.21 -0.60 1.69; O 0.88 0.97 -2.53; O 1.40 2.60 -0.20; O 2.78 -0.96 -1.26; O 0.76 -1.94 -2.58", "imaginary_wavenumber_cm⁻¹": 151}, "end": {"metals_about_the_emptied_site": "InSn2"}, "end_over_the_start_eV": {"r²SCAN": 0.61, "HSE06": 0.56, "DD-PBE0": 0.56, "HISS": 0.55, "HSE06, relaxed": 0.53}, "barrier_eV": {"r²SCAN": 0.83, "HSE06": 0.86, "DD-PBE0": 0.87, "HISS": 0.99, "HSE06, relaxed": 0.85}, "barrier's_range_across_methods": {"eV": 0.17, "percent_of_their_mean": 19}, "zero-point_change_eV": -0.02, "rates": {"100 °C": {"prefactor_THz": 40.0, "log10_of_the_rate_per_second": {"r²SCAN": 2.4, "HSE06": 2.0, "DD-PBE0": 1.9, "HISS": 0.2, "HSE06, relaxed": 2.1}, "range_in_decades": 2.2}, "250 °C": {"prefactor_THz": 39.0, "log10_of_the_rate_per_second": {"r²SCAN": 5.6, "HSE06": 5.3, "DD-PBE0": 5.2, "HISS": 4.0, "HSE06, relaxed": 5.4}, "range_in_decades": 1.6}, "400 °C": {"prefactor_THz": 38.0, "log10_of_the_rate_per_second": {"r²SCAN": 7.4, "HSE06": 7.2, "DD-PBE0": 7.1, "HISS": 6.2, "HSE06, relaxed": 7.2}, "range_in_decades": 1.2}}}]}, {"charge": "0", "start": {"vacant_O_site_in_the_perfect_film": {"its_metals_(and_how_many_O_each_has)": "Zn at 1.91 Å (4 O), Zn at 1.99 Å (4 O), Sn at 2.05 Å (5 O)", "Bader_charge_e": -1.27, "electron's_potential_energy_over_the_mean_at_O_eV": -0.04}, "trapped_electrons": {"of_the_highest_filled_level": "Sn with 4 O has 34% (and gains 1.01 e)"}}, "search": "16 relaxations at neighbouring places, 25 NEBs and 30 saddles", "ionising": "It can give electrons to the conduction band. In r²SCAN the lowest such way found has its top 0.35 eV over the start. That is only an upper bound, and has no rate, since the band lies well over its true edge at this k-point. That way is lower than any hop that was found at this charge, so in r²SCAN it would probably ionise first.", "hops": [{"hop": "the vacancy moves", "saddles_on_the_way": 2, "at_the_highest": "a rearrangement on the way", "film's_change": {"furthest_move": "O by 2.11 Å", "move_over_0.5_Å": "2 O, 1 In and 1 Zn", "bonds_broken": "3 In–O and 2 Zn–O", "bonds_made": "1 In–O, 2 Sn–O and 2 Zn–O"}, "saddle": {"its_unstable_mode_moves_most": "In", "moving_O's_metals": "Sn at 2.04 Å (6 O), Zn at 2.04 Å (4 O), In at 2.11 Å (6 O)", "atoms_within_3.5_Å_of_the_moving_O_xyz": "O 0.00 0.00 0.00; Sn -0.29 1.97 -0.44; Zn 0.28 -1.64 -1.19; In 1.46 -0.92 1.21; O -2.32 1.23 -0.66; O 0.10 2.43 1.49; O 0.49 -2.80 0.43; O 2.90 0.31 0.32; In -1.97 -0.74 2.11; O -0.07 -1.24 2.75; O -1.26 -1.56 -2.30; O -0.34 1.95 -2.49; O 2.13 -1.39 -1.94; O -2.96 -1.15 0.40; Sn -2.85 -0.55 -1.61; O 1.53 2.93 -1.06", "imaginary_wavenumber_cm⁻¹": 73}, "end": {"trapped_electrons": {"of_the_highest_filled_level": "In with 4 O has 27% (and gains 0.65 e), Sn with 5 O has 11% (and gains 0.33 e)", "closest_of_those_metals": "In–Sn at 3.35 Å, against 5.18 in the perfect film"}, "metals_about_the_emptied_site": "In2Zn"}, "end_over_the_start_eV": {"r²SCAN": -0.2, "HSE06": -0.14, "DD-PBE0": -0.12, "HISS": 0.02, "HSE06, relaxed": -0.13}, "barrier_eV": {"r²SCAN": 0.53, "HSE06": 0.58, "DD-PBE0": 0.59, "HISS": 0.63, "HSE06, relaxed": 0.57}, "barrier's_range_across_methods": {"eV": 0.11, "percent_of_their_mean": 18}, "zero-point_change_eV": -0.03, "other_saddles_that_slow_it": [{"over_r²SCAN's_highest_eV": {"r²SCAN": -0.12, "HSE06": -0.06, "DD-PBE0": -0.05, "HISS": 0.03}, "imaginary_wavenumber_cm⁻¹": 113, "zero-point_change_eV": -0.04, "prefactor_THz": {"100 °C": 19.0, "250 °C": 16.0, "400 °C": 15.0}}], "rates": {"100 °C": {"prefactor_THz": 17.0, "log10_of_the_rate_per_second": {"HSE06": 5.3, "DD-PBE0": 5.2, "HISS": 4.1, "HSE06, relaxed": 5.5}, "range_in_decades": 1.3}, "250 °C": {"prefactor_THz": 16.0, "log10_of_the_rate_per_second": {"HSE06": 7.5, "DD-PBE0": 7.4, "HISS": 6.6, "HSE06, relaxed": 7.6}, "range_in_decades": 1.0}, "400 °C": {"prefactor_THz": 16.0, "log10_of_the_rate_per_second": {"HSE06": 8.7, "DD-PBE0": 8.7, "HISS": 8.0, "HSE06, relaxed": 8.8}, "range_in_decades": 0.8}}, "notes": ["At the end, in r²SCAN, the highest filled level lies over the conduction edge or within 0.3 eV of it, so in a larger cell the band may take its electrons.", "Its rates count the other saddle given too, while the barrier and the prefactor beside them are those of r²SCAN's highest alone. A height over it is from single points at both saddles, as the search left them, with spin tested only at a narrow gap. Relaxed HSE06 takes HSE06's."]}], "notes": ["The search went on past any minimum in which its electrons stayed on the same two metals, or in the same lone pair of a Sn, Sb or Ge, and counted that as its own site.", "The search also has a saddle that r²SCAN converged from a structure to which HSE06 had carried a higher one.", "At the start, in r²SCAN, the highest filled level lies over the conduction edge or within 0.3 eV of it, so in a larger cell the band may take its electrons."]}], "note_on_the_runs": "A run of rough relaxations has up to four, with the time of all and the steps of the longest.", "run_times": ["rough r²SCAN relaxations of a search, in our DFT code, 12 runs (149 atoms): 144 to 1,507 s each on 4 vCPUs (AMD EPYC, Intel Xeon).", "rough r²SCAN bands, with their saddles and descents, in our DFT code, 57 runs (149 atoms): 139 to 6,806 s each on 4 vCPUs (AMD EPYC, Intel Xeon).", "r²SCAN saddle search and single point, in our DFT code, 6 runs (149 atoms): 182 to 358 s each on 8 vCPUs (AMD EPYC, Intel Xeon).", "single points in HSE06, DD-PBE0, HISS, with the search for lower states, in our DFT code, 8 runs (149 atoms): 39 to 61 s each on one H100.", "HSE06 saddle search and single point, in our DFT code, 5 runs (149 atoms): 26 to 52 s each on one H100.", "r²SCAN relaxation and single point, in our DFT code, 4 runs (149 atoms): 156 to 435 s each on 8 vCPUs (AMD EPYC, Intel Xeon).", "HSE06 relaxation and single point, in our DFT code, 4 runs (149 atoms): 21 to 30 s each on one H100.", "the whole cell's rough r²SCAN force constants, by finite differences, in our DFT code, 8 runs (149 atoms): 132 to 156 s each on one H100.", "a rough r²SCAN saddle and its descents, in our DFT code (149 atoms): 268 s on 4 vCPUs (AMD EPYC).", "single points in r²SCAN, HSE06, DD-PBE0, HISS, with the search for lower states, in our DFT code, 4 runs (149 atoms): 39 to 58 s each on one H100."]}